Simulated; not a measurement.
{"material": "I4/mmm Ba₃In₂O₆(001) on F-43m SiC(110)", "family": "junctions of semiconductors and insulators", "design": {"substrate": "SiC", "film": "Ba3In2O6", "fit": 1}, "method": "One abrupt interface between two stoichiometric slabs in vacuum, at 0 K, with the film strained to the substrate. Indices are on the axes of each space group's standard setting. Each crystal was relaxed beforehand in r²SCAN+rVV10 in VASP. The learned potential PET-MAD ranked its faces and endings, and with D3 chose the arrangement, and but for magnetic metals and some other magnets set the film's thinning and inner displacements and each slab's far face, which DFT holds as they are. r²SCAN+rVV10 in our DFT code (PAW, 480 eV, dipole correction) relaxed up to 6 Å on each side of the interface, and the same atoms of each slab alone, for up to three pairs of endings. The values are those of the pair with the highest work of separation less the cost of its two cuts, which is the potential's less what the bare slabs gain in DFT. Band edges are those of the unstrained bulk crystals in HSE06, plus any spin–orbit shift from r²SCAN in VASP, lined up by the atoms' potentials in each slab's middle, and followed to the interface along any field there.", "check_against_measurements": {"summary": "The valence offsets were compared with published measurements on 103 pairs, whatever face was measured, and the conduction offsets on 40, many of them derived from measured gaps. They were 0.91 and 0.93 eV off (root mean square). Half of the valence offsets were within 0.38 eV, but 19 missed by over 1 eV, and the worst by 3.9 eV. Sorted afterwards, those with a face that is said to be made neutral by a partly filled plane, or with a warning of a field, did no better than predicting no change, and those with a gap of over 6 eV were about 1.2 eV off. The work and the dipole are unchecked. About a fifth of the library was added after this comparison: most of its magnets, ordered alloys and semimetals, every crystal of over 24 atoms, and those with Pr, Nd or a noble gas.", "properties": {"valence offset": {"bar": "missed, with a mean error in a change of 0.92 eV, against a bar of 0.35 and 1.76 for predicting no change", "least_change_taken_as_resolved": "0.95 eV"}, "conduction offset": {"bar": "missed, with a mean error in a change of 0.70 eV, against a bar of 0.35 and 1.42 for predicting no change", "least_change_taken_as_resolved": "0.95 eV"}}}, "known_limit": "Our DFT code often warns that a k-mesh, which is shifted off Γ, lacks the crystal's symmetry. For 107 bulk crystals with that warning, the HSE06 gaps were within 0.1 eV of VASP's. Its effect on the slabs is untested.", "warnings": ["Nothing tests how far the two crystals would react in time, or whether this interface could be grown. Other faces, endings or oxygen contents can give very different values."], "caution": "Some of these results are doubtful; see the notes after them.", "substrate": {"formula": "SiC", "space_group": "F-43m", "lattice_lengths_A": [4.35, 4.35, 4.35], "face": "(110)", "cells_in_the_ending": 1, "outer_planes_before_relaxing": "SiC, SiC at 1.5 Å", "on_the_relaxed_bare_face": "each element's outermost atom lies at a depth of 0.0 Å for C and 0.2 Å for Si", "hse06_gap_eV": 2.22, "r2scan_rvv10_gap_without_spin_orbit_coupling_eV": 1.68, "spin_orbit_coupling_included": false, "bare_ionisation_energy_eV": 6.72, "bare_electron_affinity_eV": 4.49}, "film": {"formula": "Ba3In2O6", "space_group": "I4/mmm", "lattice_lengths_A": [4.193, 4.193, 21.545], "face": "(001)", "cells_in_the_ending": 1, "outer_planes_before_relaxing": "O, Ba at 0.3 Å, In at 2.1 Å, O₂ at 2.5 Å", "on_the_relaxed_bare_face": "each element's outermost atom lies at a depth of 0.0 Å for O, 0.3 Å for Ba and 2.0 Å for In", "note": "The lattice lengths are the unstrained crystal's, and the bare levels the strained film's.", "hse06_gap_eV": 2.12, "r2scan_rvv10_gap_without_spin_orbit_coupling_eV": 1.33, "spin_orbit_coupling_included": true, "bare_ionisation_energy_eV": 5.01, "bare_electron_affinity_eV": 2.89}, "fit": "3 cells of Ba₃In₂O₆(001) on 4 of SiC(110), with [1-10] along [1-10], in 53.5 Å² and 195 atoms; the film is strained by +3.8% and −2.2% in the plane and −0.4% along its normal", "values": {"valence_offset_eV": -1.05, "conduction_offset_eV": -1.16, "work_of_separation_J_per_m2": 1.38, "shortest_distance_across_A": 1.71, "interface_dipole_eV": -2.76, "alignment": "staggered (type II), with the lower conduction edge in Ba₃In₂O₆ and the higher valence edge in SiC"}, "standard_errors": {}, "definitions": {"valence_offset_eV": "The film's valence edge less the substrate's.", "conduction_offset_eV": "The film's conduction edge less the substrate's.", "work_of_separation_J_per_m2": "The energy to part the interface into two relaxed slabs, with the film still strained.", "shortest_distance_across_A": "The shortest distance between an atom of the substrate and one of the film.", "interface_dipole_eV": "How far joining raises the film's levels against the substrate's, from where a common vacuum level puts them."}, "search": ["the learned potential PET-MAD, with D3's dispersion, relaxed 32 placings, and has a work of separation of 1.53 J/m² for this one", "SiC ends, before relaxing and in one cell of its face, in SiC, SiC at 1.5 Å", "Ba₃In₂O₆ ends, before relaxing and in one cell of its face, in O, Ba at 0.3 Å, In at 2.1 Å, O₂ at 2.5 Å"], "other_endings": [], "bonding": "shortest distance across 1.71 Å (O–Si, the film's atom first); contacts within 1.17 times their covalent radii and 0.7 Å of both atoms' shortest: O–Si 3.7 per nm² at 1.71 Å, Ba–C 9.3 per nm² at 2.86–3.38 Å, Ba–Si 3.7 per nm² at 2.97–3.06 Å", "structure": {"cell_A": [[-6.152, 0.0, 0.0], [-3.076, -8.701, 0.0], [0.0, 0.0, 64.0]], "symbols": "Si C Si C Si C Si C Si C Si C Si C Si C Si C Si C Si C Si C Si C Si C Si C Si C Si C Si C Si C Si C Si C Si C Si C Si C Si C Si C Si C Si C Si C Si C Si C Si C Si C Si C Si C Si C Si C Si C Si C Si C Si C Si C Si C Si C Si C Si C Si C Si C O Ba In O O Ba O O In Ba O O Ba In O O Ba O O In Ba O O Ba In O O Ba O O In Ba O O Ba In O O Ba O O In Ba O O Ba In O O Ba O O In Ba O O Ba In O O Ba O O In Ba O O Ba In O O Ba O O In Ba O O Ba In O O Ba O O In Ba O O Ba In O O Ba O O In Ba O", "substrate_atoms": 96, "positions_from_the_learned_potential_A": [[-4.62, -2.4, 7.8], [-6.15, -3.22, 7.56], [-6.15, -4.35, 9.03], [-4.62, -1.06, 9.06], [-4.62, -2.18, 10.64], [-6.15, -3.27, 10.61], [-6.15, -4.35, 12.15], [-4.62, -1.08, 12.15], [-4.61, -2.18, 13.69], [-6.15, -3.26, 13.69], [-6.15, -4.35, 15.23], [-4.61, -1.09, 15.23], [-4.61, -2.18, 16.76], [-6.15, -3.26, 16.76], [-6.15, -4.35, 18.3], [-4.61, -1.09, 18.3], [-4.62, -2.17, 19.84], [-6.15, -3.27, 19.84], [-6.15, -4.35, 21.4], [-4.62, -1.08, 21.37], [-4.6, -2.18, 22.94], [-6.15, -3.22, 22.92], [-6.16, -4.27, 24.5], [-4.6, -1.1, 24.42], [-1.54, -2.4, 7.8], [-3.08, -3.22, 7.56], [-3.08, -4.35, 9.03], [-1.54, -1.06, 9.06], [-1.54, -2.18, 10.64], [-3.08, -3.27, 10.61], [-3.08, -4.35, 12.15], [-1.54, -1.08, 12.15], [-1.54, -2.18, 13.69], [-3.08, -3.26, 13.69], [-3.08, -4.35, 15.23], [-1.54, -1.09, 15.23], [-1.54, -2.18, 16.76], [-3.08, -3.26, 16.76], [-3.08, -4.35, 18.3], [-1.54, -1.09, 18.3], [-1.54, -2.17, 19.84], [-3.08, -3.26, 19.83], [-3.08, -4.38, 21.33], [-1.54, -1.08, 21.37], [-1.55, -2.18, 22.93], [-3.08, -3.26, 22.87], [-3.09, -4.67, 24.08], [-1.54, -1.12, 24.42], [-4.62, -6.75, 7.8], [-6.15, -7.57, 7.56], [-6.15, -8.7, 9.03], [-4.62, -5.41, 9.06], [-4.62, -6.53, 10.64], [-6.15, -7.62, 10.61], [-6.15, -8.7, 12.15], [-4.62, -5.43, 12.15], [-4.61, -6.53, 13.69], [-6.15, -7.61, 13.69], [-3.08, 0.0, 15.23], [-4.61, -5.44, 15.23], [-4.61, -6.53, 16.76], [-6.15, -7.61, 16.76], [-3.08, 0.0, 18.3], [-4.61, -5.44, 18.3], [-4.62, -6.53, 19.84], [-6.15, -7.62, 19.86], [-6.15, -8.7, 21.43], [-4.62, -5.46, 21.37], [-4.66, -6.53, 22.97], [-6.15, -7.64, 23.02], [-3.06, -0.14, 24.59], [-4.68, -5.35, 24.36], [-7.69, -6.75, 7.8], [-3.08, -7.57, 7.56], [-3.08, -8.7, 9.03], [-7.69, -5.41, 9.06], [-7.69, -6.53, 10.64], [-3.08, -7.62, 10.61], [-3.08, -8.7, 12.15], [-7.69, -5.43, 12.15], [-7.69, -6.53, 13.69], [-3.08, -7.61, 13.69], [-6.15, 0.0, 15.23], [-7.69, -5.44, 15.23], [-7.69, -6.53, 16.76], [-3.08, -7.61, 16.76], [-6.15, 0.0, 18.3], [-7.69, -5.44, 18.3], [-7.68, -6.53, 19.84], [-3.08, -7.6, 19.82], [-3.08, -8.69, 21.33], [-7.68, -5.46, 21.38], [-7.65, -6.53, 22.98], [-3.08, -7.57, 22.9], [-6.15, -0.33, 24.02], [-7.64, -5.34, 24.38], [-5.91, -2.98, 56.44], [-2.83, -2.98, 56.12], [-5.91, -2.98, 54.39], [-4.37, -4.43, 54.0], [-4.37, -1.53, 54.0], [-2.83, -2.98, 52.19], [-4.37, -4.43, 50.39], [-4.37, -1.53, 50.39], [-5.91, -2.98, 50.01], [-2.83, -2.98, 48.26], [-5.91, -2.98, 47.93], [-2.83, -2.98, 45.73], [-5.91, -2.98, 45.39], [-2.83, -2.98, 43.65], [-4.37, -1.53, 43.26], [-4.37, -4.43, 43.26], [-5.91, -2.98, 41.46], [-4.37, -1.53, 39.66], [-4.37, -4.43, 39.66], [-2.83, -2.98, 39.28], [-5.91, -2.98, 37.54], [-2.83, -2.98, 37.2], [-5.91, -2.98, 35.0], [-2.83, -2.98, 34.66], [-5.91, -2.98, 32.92], [-4.37, -4.43, 32.54], [-4.37, -1.53, 32.53], [-2.84, -2.97, 30.77], [-4.41, -4.36, 29.04], [-4.35, -1.56, 28.5], [-5.89, -3.01, 28.36], [-2.72, -3.09, 26.69], [-6.16, -3.55, 26.04], [-2.84, -5.88, 56.44], [-5.9, -5.88, 56.12], [-2.83, -5.88, 54.39], [-7.45, -7.33, 54.0], [-7.45, -4.43, 54.0], [-5.91, -5.88, 52.19], [-7.45, -7.33, 50.39], [-7.45, -4.43, 50.39], [-2.83, -5.88, 50.01], [-5.91, -5.88, 48.26], [-2.83, -5.88, 47.93], [-5.91, -5.88, 45.73], [-2.83, -5.88, 45.39], [-5.91, -5.88, 43.65], [-7.45, -4.43, 43.26], [-7.45, -7.33, 43.26], [-2.83, -5.88, 41.46], [-7.45, -4.43, 39.66], [-7.45, -7.33, 39.66], [-5.91, -5.88, 39.28], [-2.83, -5.88, 37.54], [-5.91, -5.88, 37.2], [-2.83, -5.88, 35.0], [-5.91, -5.88, 34.66], [-2.83, -5.88, 32.92], [-7.45, -7.33, 32.54], [-7.45, -4.43, 32.53], [-5.91, -5.88, 30.79], [-7.43, -7.4, 29.04], [-7.41, -4.35, 28.99], [-2.81, -5.84, 28.81], [-5.72, -5.96, 26.96], [-3.02, -5.93, 26.83], [-2.84, -0.08, 56.44], [-5.9, -0.08, 56.12], [-2.83, -0.08, 54.39], [-1.29, -1.53, 54.0], [-4.37, -7.33, 54.0], [-5.91, -0.08, 52.19], [-1.3, -1.53, 50.39], [-4.37, -7.33, 50.39], [-2.83, -0.08, 50.01], [-5.91, -0.08, 48.26], [-2.83, -0.08, 47.93], [-5.91, -0.08, 45.73], [-2.83, -0.08, 45.39], [-5.91, -0.08, 43.65], [-4.37, -7.33, 43.26], [-1.29, -1.53, 43.26], [-2.83, -0.08, 41.46], [-4.37, -7.33, 39.66], [-1.29, -1.53, 39.66], [-5.91, -0.08, 39.28], [-2.83, -0.08, 37.54], [-5.91, -0.08, 37.2], [-2.83, -0.08, 35.0], [-5.91, -0.08, 34.66], [-2.83, -0.08, 32.92], [-1.3, -1.53, 32.54], [-4.37, -7.33, 32.53], [-5.91, -0.09, 30.81], [-1.27, -1.54, 28.44], [-4.4, -7.43, 29.07], [-2.83, -0.09, 28.47], [-8.91, -8.51, 26.95], [-6.13, -8.34, 26.21]], "relaxed_positions_A": [[-4.62, -2.4, 7.8], [-6.15, -3.22, 7.56], [-6.15, -4.35, 9.03], [-4.62, -1.06, 9.06], [-4.62, -2.18, 10.64], [-6.15, -3.27, 10.61], [-6.15, -4.35, 12.15], [-4.62, -1.08, 12.15], [-4.61, -2.18, 13.69], [-6.15, -3.26, 13.69], [-6.15, -4.35, 15.23], [-4.61, -1.09, 15.23], [-4.61, -2.18, 16.76], [-6.15, -3.26, 16.76], [-6.15, -4.35, 18.3], [-4.61, -1.09, 18.3], [-4.61, -2.17, 19.84], [-6.15, -3.26, 19.85], [-6.15, -4.35, 21.4], [-4.61, -1.09, 21.37], [-4.61, -2.17, 22.94], [-6.15, -3.23, 22.92], [-6.14, -4.26, 24.5], [-4.61, -1.1, 24.45], [-1.54, -2.4, 7.8], [-3.08, -3.22, 7.56], [-3.08, -4.35, 9.03], [-1.54, -1.06, 9.06], [-1.54, -2.18, 10.64], [-3.08, -3.27, 10.61], [-3.08, -4.35, 12.15], [-1.54, -1.08, 12.15], [-1.54, -2.18, 13.69], [-3.08, -3.26, 13.69], [-3.08, -4.35, 15.23], [-1.54, -1.09, 15.23], [-1.54, -2.18, 16.76], [-3.08, -3.26, 16.76], [-3.08, -4.35, 18.3], [-1.54, -1.09, 18.3], [-1.54, -2.17, 19.85], [-3.08, -3.26, 19.84], [-3.08, -4.38, 21.34], [-1.54, -1.09, 21.38], [-1.54, -2.18, 22.94], [-3.08, -3.24, 22.9], [-3.1, -4.64, 24.09], [-1.53, -1.12, 24.46], [-4.62, -6.75, 7.8], [-6.15, -7.57, 7.56], [-6.15, -8.7, 9.03], [-4.62, -5.41, 9.06], [-4.62, -6.53, 10.64], [-6.15, -7.62, 10.61], [-6.15, -8.7, 12.15], [-4.62, -5.43, 12.15], [-4.61, -6.53, 13.69], [-6.15, -7.61, 13.69], [-3.08, 0.0, 15.23], [-4.61, -5.44, 15.23], [-4.61, -6.53, 16.76], [-6.15, -7.61, 16.76], [-3.08, 0.0, 18.3], [-4.61, -5.44, 18.3], [-4.62, -6.52, 19.84], [-6.15, -7.62, 19.86], [-6.15, -8.7, 21.43], [-4.62, -5.46, 21.38], [-4.65, -6.53, 22.98], [-6.15, -7.63, 23.03], [-3.06, -0.13, 24.59], [-4.67, -5.36, 24.41], [-7.69, -6.75, 7.8], [-3.08, -7.57, 7.56], [-3.08, -8.7, 9.03], [-7.69, -5.41, 9.06], [-7.69, -6.53, 10.64], [-3.08, -7.62, 10.61], [-3.08, -8.7, 12.15], [-7.69, -5.43, 12.15], [-7.69, -6.53, 13.69], [-3.08, -7.61, 13.69], [-6.15, 0.0, 15.23], [-7.69, -5.44, 15.23], [-7.69, -6.53, 16.76], [-3.08, -7.61, 16.76], [-6.15, 0.0, 18.3], [-7.69, -5.44, 18.3], [-7.68, -6.52, 19.85], [-3.08, -7.6, 19.83], [-3.08, -8.7, 21.34], [-7.68, -5.46, 21.38], [-7.65, -6.53, 22.98], [-3.08, -7.58, 22.92], [-6.16, -0.32, 24.05], [-7.65, -5.33, 24.4], [-5.91, -2.97, 56.44], [-2.83, -2.97, 56.12], [-5.9, -2.97, 54.39], [-4.37, -4.42, 54.0], [-4.37, -1.52, 54.0], [-2.83, -2.97, 52.19], [-4.37, -4.42, 50.39], [-4.37, -1.52, 50.39], [-5.91, -2.97, 50.0], [-2.83, -2.97, 48.26], [-5.91, -2.98, 47.93], [-2.83, -2.97, 45.72], [-5.91, -2.97, 45.39], [-2.83, -2.97, 43.65], [-4.37, -1.52, 43.26], [-4.37, -4.42, 43.26], [-5.91, -2.97, 41.46], [-4.37, -1.52, 39.66], [-4.37, -4.42, 39.66], [-2.83, -2.97, 39.28], [-5.91, -2.97, 37.53], [-2.83, -2.98, 37.2], [-5.91, -2.97, 35.0], [-2.83, -2.97, 34.66], [-5.91, -2.97, 32.92], [-4.37, -4.42, 32.53], [-4.37, -1.52, 32.53], [-2.84, -2.96, 30.75], [-4.41, -4.35, 29.06], [-4.37, -1.55, 28.53], [-5.9, -3.01, 28.35], [-2.74, -3.08, 26.7], [-6.15, -3.56, 26.06], [-2.83, -5.87, 56.44], [-5.9, -5.87, 56.12], [-2.83, -5.87, 54.39], [-7.45, -7.32, 54.0], [-7.44, -4.42, 54.0], [-5.91, -5.87, 52.19], [-7.45, -7.32, 50.39], [-7.45, -4.42, 50.39], [-2.83, -5.87, 50.0], [-5.91, -5.87, 48.26], [-2.83, -5.88, 47.93], [-5.91, -5.87, 45.72], [-2.83, -5.87, 45.39], [-5.91, -5.87, 43.65], [-7.45, -4.42, 43.26], [-7.44, -7.32, 43.26], [-2.83, -5.87, 41.46], [-7.45, -4.42, 39.66], [-7.45, -7.32, 39.66], [-5.91, -5.87, 39.28], [-2.83, -5.87, 37.53], [-5.91, -5.88, 37.2], [-2.83, -5.87, 35.0], [-5.91, -5.87, 34.66], [-2.83, -5.87, 32.92], [-7.45, -7.32, 32.53], [-7.44, -4.42, 32.53], [-5.91, -5.87, 30.79], [-7.42, -7.4, 29.06], [-7.41, -4.34, 29.02], [-2.8, -5.82, 28.84], [-5.74, -5.96, 26.99], [-2.99, -5.89, 26.86], [-2.83, -0.07, 56.44], [-5.9, -0.07, 56.12], [-2.83, -0.07, 54.39], [-1.29, -1.52, 54.0], [-4.37, -7.32, 54.0], [-5.91, -0.07, 52.19], [-1.29, -1.52, 50.39], [-4.37, -7.32, 50.39], [-2.83, -0.07, 50.0], [-5.91, -0.07, 48.26], [-2.83, -0.07, 47.93], [-5.91, -0.07, 45.72], [-2.83, -0.07, 45.39], [-5.91, -0.07, 43.65], [-4.37, -7.32, 43.26], [-1.29, -1.52, 43.26], [-2.83, -0.07, 41.46], [-4.37, -7.32, 39.66], [-1.29, -1.52, 39.66], [-5.91, -0.07, 39.28], [-2.83, -0.07, 37.53], [-5.91, -0.07, 37.2], [-2.83, -0.07, 35.0], [-5.91, -0.07, 34.66], [-2.83, -0.07, 32.92], [-1.29, -1.52, 32.53], [-4.37, -7.32, 32.53], [-5.91, -0.09, 30.78], [-1.28, -1.54, 28.46], [-4.4, -7.42, 29.07], [-2.84, -0.09, 28.47], [-8.93, -8.48, 26.96], [-6.13, -8.34, 26.22]], "largest_force_eV_per_A": 0.035}, "notes_on_the_results": {"warnings": ["Alone, the slab of SiC has states deep in its gap, as a face that isn't fully reconstructed does. Its bare levels, the dipole and the work may therefore be far from a real surface's, and so may the line-up where the crystals hardly bond.", "The joined cell has next to no gap in r²SCAN, so the offsets depend on how the states there are filled."]}, "run_times": ["structure search with the learned potential PET-MAD and D3 (195 atoms): 602 s on 16 vCPUs (AMD EPYC).", "r²SCAN+rVV10 potentials and edges of a bulk crystal in our DFT code, 2 runs (2 to 11 atoms): 6 to 12 s each on 16 vCPUs (AMD EPYC, Intel Xeon).", "HSE06 band edges of a bulk crystal in our DFT code, 2 runs (2 to 11 atoms): 8 s each on 16 vCPUs (AMD EPYC, Intel Xeon).", "r²SCAN+rVV10 relaxation of a slab in our DFT code, 3 runs (96 to 195 atoms): 70 to 669 s each on 16 vCPUs (AMD EPYC, Intel Xeon).", "r²SCAN+rVV10 single point of a slab in our DFT code, 3 runs (96 to 195 atoms): 29 to 491 s each on 16 vCPUs (AMD EPYC, Intel Xeon)."]}